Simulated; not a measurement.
{"formula": "NbS2", "space_group": "P-6m2", "property": "a calculation that gave no result", "of": {"calculation": "magnetocrystalline anisotropy", "settings": {"functional": "r2SCAN", "self-consistent": false}}, "method": {"name": "magnetocrystalline anisotropy, for the crystal as relaxed in r²SCAN+rVV10", "program": "dft"}, "notes": ["The remaining notes are on the crystal's structure and ground state.", "r²SCAN+rVV10 can give a metal moments that are too large, or that the real one lacks, and can choose the wrong order."], "caution": "The crystal's structure or ground state is in some doubt; see the notes after the results.", "structure": {"cell": {"a": 3.344, "c": 24.343}, "sites": [["Nb", "1a", 0, 0, 0], ["Nb", "1d", "1/3", "2/3", 0.5], ["Nb", "2g", 0, 0, 0.2484], ["S", "2g", 0, 0, 0.4359], ["S", "2h", "1/3", "2/3", 0.064], ["S", "2i", "2/3", "1/3", 0.1845], ["S", "2i", "2/3", "1/3", 0.3126]], "relaxed_in": "r²SCAN+rVV10", "starting_structure": "a guess, made by putting other elements into another crystal's structure, and relaxing or resizing it with learned potentials"}, "ground_state": {"method": "r²SCAN+rVV10", "program": "dft", "energy_above_hull_meV_per_atom": 0, "magnetic_order": "ferromagnetic", "kind_of_order_is_decided_in_this_method": false}, "notes_on_the_results": {"notes": ["The anisotropy is not settled, since the spins' response to spin–orbit coupling could not be solved.", "The remaining notes are on the crystal's structure and ground state.", "The magnetic order is undecided, since the lowest states are too close to rank with confidence."]}, "run_times": {"this_calculation": ["r²SCAN single point with force-theorem magnetic anisotropy, stopped by an error (12 atoms, 242 k-points, spin-polarised): 53 s on 16 vCPUs (AMD EPYC)."]}}